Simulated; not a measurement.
{"formula": "GePO3F", "space_group": "P2_1/c", "property": "infrared spectrum", "method": {"name": "r²SCAN+rVV10, from the harmonic vibrations at Γ and the Born charges, with the response to a field in r²SCAN", "program": "dft", "known_error": "In our tests of r²SCAN on 200 measured infrared and Raman lines of 41 crystals, half of the frequencies were within 1.6% and nine in ten within 7%, soft ones worst, but no intensity was compared with a measurement."}, "notes": ["By symmetry, the optical modes are 18Ag + 18Bg, seen in Raman spectra alone; and 17Au + 16Bu, seen in infrared spectra alone.", "Only a few kinds of bond are examined in naming a mode's motion, so it may also stretch others.", "The lines are at their harmonic, transverse frequencies. Stability away from Γ wasn't calculated. Intensities are areas, averaged over directions and for a mole of the formula as it's written. A relative one has the largest as 100, and is null where symmetry forbids the line. Brackets give the direction of the field that is absorbed. Only the main shares of the kinetic energy are given.", "The remaining notes are on the crystal's structure and ground state.", "The gap in r²SCAN+rVV10 is typically 20 to 30% too narrow, by our tests."], "structure": {"cell": {"a": 4.5, "b": 12.411, "c": 6.158, "beta": 100.85}, "sites": [["Ge", "4e", -0.0003, 0.133, 0.2981], ["P", "4e", 0.4044, 0.6485, 0.8403], ["O", "4e", 0.2135, 0.7317, 0.6985], ["O", "4e", 0.2344, 0.5812, 0.9838], ["O", "4e", 0.2976, 0.1944, 0.5375], ["F", "4e", 0.4883, 0.5675, 0.6695]], "relaxed_in": "r²SCAN+rVV10", "starting_structure": "a guess, made by putting other elements into another crystal's structure, and relaxing or resizing it with learned potentials"}, "values": {"infrared_active_lines": 33, "strongest_line_cm-1": 1066, "its_intensity_km_per_mol": 1346, "total_intensity_km_per_mol": 4270, "highest_polar_longitudinal_frequency_cm-1": 1217, "lines": [{"frequency_cm-1": 42, "symmetry": "Ag", "relative_intensity": null, "raman_active": true, "kinetic_energy": "Ge 46%, O 31%, P 16%"}, {"frequency_cm-1": 52, "symmetry": "Ag", "relative_intensity": null, "raman_active": true, "kinetic_energy": "Ge 45%, O 28%, P 17%"}, {"frequency_cm-1": 60, "symmetry": "Bg", "relative_intensity": null, "raman_active": true, "kinetic_energy": "Ge 45%, O 29%, P 17%"}, {"frequency_cm-1": 75, "symmetry": "Bu (⊥ b)", "relative_intensity": 0, "raman_active": false, "kinetic_energy": "Ge 47%, O 30%, F 18%"}, {"frequency_cm-1": 77, "symmetry": "Au (∥ b)", "relative_intensity": 0, "raman_active": false, "kinetic_energy": "Ge 45%, O 27%"}, {"frequency_cm-1": 89, "symmetry": "Ag", "relative_intensity": null, "raman_active": true, "kinetic_energy": "Ge 59%, O 18%, F 17%"}, {"frequency_cm-1": 96, "symmetry": "Bg", "relative_intensity": null, "raman_active": true, "kinetic_energy": "Ge 42%, O 33%"}, {"frequency_cm-1": 112, "symmetry": "Au (∥ b)", "relative_intensity": 0, "raman_active": false, "kinetic_energy": "Ge 46%, F 28%, O 18%"}, {"frequency_cm-1": 116, "symmetry": "Bg", "relative_intensity": null, "raman_active": true, "kinetic_energy": "Ge 52%, F 25%"}, {"frequency_cm-1": 122, "symmetry": "Bu (⊥ b)", "relative_intensity": 0, "raman_active": false, "kinetic_energy": "F 45%, O 40%", "motion": "turns PO₃F groups"}, {"frequency_cm-1": 126, "symmetry": "Ag", "relative_intensity": null, "raman_active": true, "kinetic_energy": "F 47%, O 43%", "motion": "turns PO₃F groups"}, {"frequency_cm-1": 133, "symmetry": "Bg", "relative_intensity": null, "raman_active": true, "kinetic_energy": "F 34%, O 32%, Ge 28%"}, {"frequency_cm-1": 133, "symmetry": "Au (∥ b)", "relative_intensity": 0, "raman_active": false, "kinetic_energy": "O 39%, F 29%, Ge 28%", "motion": "turns PO₃F groups"}, {"frequency_cm-1": 151, "symmetry": "Ag", "relative_intensity": null, "raman_active": true, "kinetic_energy": "O 62%, Ge 17%"}, {"frequency_cm-1": 155, "symmetry": "Bu (⊥ b)", "relative_intensity": 3, "raman_active": false, "kinetic_energy": "O 59%, Ge 25%"}, {"frequency_cm-1": 163, "symmetry": "Au (∥ b)", "relative_intensity": 0, "raman_active": false, "kinetic_energy": "O 63%, F 23%", "motion": "turns PO₃F groups"}, {"frequency_cm-1": 182, "symmetry": "Bg", "relative_intensity": null, "raman_active": true, "kinetic_energy": "O 61%, F 24%", "motion": "turns PO₃F groups"}, {"frequency_cm-1": 192, "symmetry": "Bu (⊥ b)", "relative_intensity": 6, "raman_active": false, "kinetic_energy": "Ge 41%, F 40%, O 18%"}, {"frequency_cm-1": 192, "symmetry": "Bg", "relative_intensity": null, "raman_active": true, "kinetic_energy": "O 72%", "motion": "turns PO₃F groups"}, {"frequency_cm-1": 192, "symmetry": "Au (∥ b)", "relative_intensity": 0, "raman_active": false, "kinetic_energy": "O 72%", "motion": "turns PO₃F groups"}, {"frequency_cm-1": 205, "symmetry": "Ag", "relative_intensity": null, "raman_active": true, "kinetic_energy": "F 44%, Ge 36%, O 18%"}, {"frequency_cm-1": 215, "symmetry": "Bg", "relative_intensity": null, "raman_active": true, "kinetic_energy": "O 42%, Ge 26%, F 25%"}, {"frequency_cm-1": 217, "symmetry": "Au (∥ b)", "relative_intensity": 0, "raman_active": false, "kinetic_energy": "O 36%, F 27%, Ge 27%"}, {"frequency_cm-1": 221, "symmetry": "Ag", "relative_intensity": null, "raman_active": true, "kinetic_energy": "O 64%, Ge 19%, F 15%"}, {"frequency_cm-1": 226, "symmetry": "Bu (⊥ b)", "relative_intensity": 4, "raman_active": false, "kinetic_energy": "O 69%, F 18%", "motion": "turns PO₃F groups"}, {"frequency_cm-1": 239, "symmetry": "Au (∥ b)", "relative_intensity": 7, "raman_active": false, "kinetic_energy": "Ge 45%, F 28%"}, {"frequency_cm-1": 242, "symmetry": "Bu (⊥ b)", "relative_intensity": 10, "raman_active": false, "kinetic_energy": "O 34%, F 28%, P 21%"}, {"frequency_cm-1": 242, "symmetry": "Ag", "relative_intensity": null, "raman_active": true, "kinetic_energy": "O 38%, F 26%, P 23%", "motion": "shifts PO₃F groups"}, {"frequency_cm-1": 261, "symmetry": "Bg", "relative_intensity": null, "raman_active": true, "kinetic_energy": "O 34%, Ge 33%, F 27%"}, {"frequency_cm-1": 261, "symmetry": "Au (∥ b)", "relative_intensity": 0, "raman_active": false, "kinetic_energy": "O 42%, Ge 34%, F 19%"}, {"frequency_cm-1": 276, "symmetry": "Bg", "relative_intensity": null, "raman_active": true, "kinetic_energy": "Ge 46%, F 19%, P 18%"}, {"frequency_cm-1": 309, "symmetry": "Ag", "relative_intensity": null, "raman_active": true, "kinetic_energy": "Ge 45%, O 41%"}, {"frequency_cm-1": 311, "symmetry": "Bu (⊥ b)", "relative_intensity": 3, "raman_active": false, "kinetic_energy": "Ge 46%, O 38%"}, {"frequency_cm-1": 401, "symmetry": "Bg", "relative_intensity": null, "raman_active": true, "kinetic_energy": "O 80%", "motion": "bends PO₃F groups"}, {"frequency_cm-1": 403, "symmetry": "Au (∥ b)", "relative_intensity": 0, "raman_active": false, "kinetic_energy": "O 81%, F 17%", "motion": "bends PO₃F groups"}, {"frequency_cm-1": 409, "symmetry": "Ag", "relative_intensity": null, "raman_active": true, "kinetic_energy": "O 87%", "motion": "bends PO₃F groups"}, {"frequency_cm-1": 410, "symmetry": "Bu (⊥ b)", "relative_intensity": 4, "raman_active": false, "kinetic_energy": "O 86%", "motion": "bends PO₃F groups"}, {"frequency_cm-1": 428, "symmetry": "Ag", "relative_intensity": null, "raman_active": true, "kinetic_energy": "O 73%, F 16%", "motion": "bends PO₃F groups"}, {"frequency_cm-1": 429, "symmetry": "Bu (⊥ b)", "relative_intensity": 4, "raman_active": false, "kinetic_energy": "O 71%, F 17%", "motion": "bends PO₃F groups"}, {"frequency_cm-1": 461, "symmetry": "Bg", "relative_intensity": null, "raman_active": true, "kinetic_energy": "O 77%", "motion": "bends PO₃F groups"}, {"frequency_cm-1": 477, "symmetry": "Au (∥ b)", "relative_intensity": 0, "raman_active": false, "kinetic_energy": "O 77%", "motion": "bends PO₃F groups"}, {"frequency_cm-1": 489, "symmetry": "Bu (⊥ b)", "relative_intensity": 10, "raman_active": false, "kinetic_energy": "O 68%, P 18%", "motion": "bends PO₃F groups"}, {"frequency_cm-1": 490, "symmetry": "Ag", "relative_intensity": null, "raman_active": true, "kinetic_energy": "O 67%, P 20%", "motion": "bends PO₃F groups"}, {"frequency_cm-1": 509, "symmetry": "Au (∥ b)", "relative_intensity": 2, "raman_active": false, "kinetic_energy": "O 70%, P 18%", "motion": "bends PO₃F groups"}, {"frequency_cm-1": 514, "symmetry": "Bg", "relative_intensity": null, "raman_active": true, "kinetic_energy": "O 69%, P 21%", "motion": "bends PO₃F groups"}, {"frequency_cm-1": 541, "symmetry": "Ag", "relative_intensity": null, "raman_active": true, "kinetic_energy": "O 58%, P 29%", "motion": "bends PO₃F groups"}, {"frequency_cm-1": 544, "symmetry": "Bu (⊥ b)", "relative_intensity": 3, "raman_active": false, "kinetic_energy": "O 58%, P 29%", "motion": "bends PO₃F groups"}, {"frequency_cm-1": 550, "symmetry": "Au (∥ b)", "relative_intensity": 9, "raman_active": false, "kinetic_energy": "O 62%, P 23%", "motion": "bends PO₃F groups"}, {"frequency_cm-1": 568, "symmetry": "Bg", "relative_intensity": null, "raman_active": true, "kinetic_energy": "O 56%, P 27%", "motion": "bends PO₃F groups"}, {"frequency_cm-1": 571, "symmetry": "Au (∥ b)", "relative_intensity": 3, "raman_active": false, "kinetic_energy": "O 58%, P 29%", "motion": "bends PO₃F groups"}, {"frequency_cm-1": 588, "symmetry": "Bg", "relative_intensity": null, "raman_active": true, "kinetic_energy": "O 71%, P 17%", "motion": "bends PO₃F groups"}, {"frequency_cm-1": 592, "symmetry": "Bu (⊥ b)", "relative_intensity": 2, "raman_active": false, "kinetic_energy": "O 65%, P 19%", "motion": "bends PO₃F groups"}, {"frequency_cm-1": 597, "symmetry": "Ag", "relative_intensity": null, "raman_active": true, "kinetic_energy": "O 65%, P 21%", "motion": "bends PO₃F groups"}, {"frequency_cm-1": 868, "symmetry": "Au (∥ b)", "relative_intensity": 10, "raman_active": false, "kinetic_energy": "F 57%, P 33%", "motion": "stretches P–F"}, {"frequency_cm-1": 884, "symmetry": "Bu (⊥ b)", "relative_intensity": 8, "raman_active": false, "kinetic_energy": "F 54%, P 33%", "motion": "stretches P–F"}, {"frequency_cm-1": 886, "symmetry": "Bg", "relative_intensity": null, "raman_active": true, "kinetic_energy": "F 55%, P 30%", "motion": "stretches P–F"}, {"frequency_cm-1": 887, "symmetry": "Ag", "relative_intensity": null, "raman_active": true, "kinetic_energy": "F 56%, P 33%", "motion": "stretches P–F"}, {"frequency_cm-1": 1020, "symmetry": "Au (∥ b)", "relative_intensity": 5, "raman_active": false, "kinetic_energy": "O 82%, P 17%", "motion": "stretches P–O symmetrically"}, {"frequency_cm-1": 1023, "symmetry": "Bg", "relative_intensity": null, "raman_active": true, "kinetic_energy": "O 78%, P 21%", "motion": "stretches P–O"}, {"frequency_cm-1": 1026, "symmetry": "Ag", "relative_intensity": null, "raman_active": true, "kinetic_energy": "O 80%, P 19%", "motion": "stretches P–O"}, {"frequency_cm-1": 1027, "symmetry": "Bu (⊥ b)", "relative_intensity": 43, "raman_active": false, "kinetic_energy": "O 77%, P 22%", "motion": "stretches P–O"}, {"frequency_cm-1": 1058, "symmetry": "Au (∥ b)", "relative_intensity": 15, "raman_active": false, "kinetic_energy": "O 59%, P 41%", "motion": "stretches P–O antisymmetrically"}, {"frequency_cm-1": 1064, "symmetry": "Ag", "relative_intensity": null, "raman_active": true, "kinetic_energy": "O 57%, P 43%", "motion": "stretches P–O antisymmetrically"}, {"frequency_cm-1": 1066, "symmetry": "Bu (⊥ b)", "relative_intensity": 100, "raman_active": false, "kinetic_energy": "O 57%, P 43%", "motion": "stretches P–O antisymmetrically"}, {"frequency_cm-1": 1069, "symmetry": "Bg", "relative_intensity": null, "raman_active": true, "kinetic_energy": "O 59%, P 40%", "motion": "stretches P–O antisymmetrically"}, {"frequency_cm-1": 1100, "symmetry": "Ag", "relative_intensity": null, "raman_active": true, "kinetic_energy": "O 61%, P 38%", "motion": "stretches P–O antisymmetrically"}, {"frequency_cm-1": 1104, "symmetry": "Bu (⊥ b)", "relative_intensity": 29, "raman_active": false, "kinetic_energy": "O 63%, P 37%", "motion": "stretches P–O antisymmetrically"}, {"frequency_cm-1": 1146, "symmetry": "Au (∥ b)", "relative_intensity": 34, "raman_active": false, "kinetic_energy": "O 61%, P 39%", "motion": "stretches P–O antisymmetrically"}, {"frequency_cm-1": 1205, "symmetry": "Bg", "relative_intensity": null, "raman_active": true, "kinetic_energy": "O 61%, P 39%", "motion": "stretches P–O antisymmetrically"}]}, "ground_state": {"method": "r²SCAN+rVV10", "program": "dft", "energy_above_hull_meV_per_atom": 0, "magnetic_order": "none"}, "notes_on_the_results": {"notes": ["The Born charges, as means over directions and each element's atoms, are 2.56 for Ge, 3.84 for P, −1.80 for O and −1.01 for F. A line's dipole needn't follow from the mean Born charges, since their principal values run from 2.90 to 4.61 for P, from −3.44 to −0.71 for O and from −1.54 to −0.68 for F."]}, "run_times": {"this_property": ["r²SCAN+rVV10 finite-difference Γ-point phonons with their ground state (24 atoms, 30 k-points): 2.3 min on 16 vCPUs (AMD EPYC).", "r²SCAN DFPT permittivity and Born charges with their ground state (24 atoms, 30 k-points, further k-points of its own for the field's response): 19 s on 16 vCPUs (AMD EPYC).", "Together these used 42 vCPU-minutes."]}}